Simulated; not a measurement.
{"series": "Ni clusters on α-cristobalite SiO₂(101) with 4.9 F per nm²", "what_changes": "the number of atoms", "about": "These values are gathered from the members' own records, and the series may have further members that aren't given here. A pair of members is compared in the methods that have both. The methods disagree on it if two put it in opposite orders, each by more than any stated margin, and it's otherwise too close to tell if one is within that margin. Signs are counted likewise. A percentage is null where the mean size is within the margin. Agreement between methods doesn't show that they're right.", "quantities": [{"quantity": "heaped less flat, for the whole cluster (positive if flat is lower), in eV", "methods_and_checks": ["Slab DFT in our DFT code, on the lowest flat and heaped clusters that a search with learned potentials and DFT found. Each semilocal method relaxed those, and any hybrid's or VASP's values are single points. A positive binding is a gain. One that breaks or much stretches a bond of the slab counts as reacted, and is used only where no other was found, or where most clusters react. A cluster is heaped if an atom sits on top of others, or stands over 1.2 Å above one and clearly further from the slab, so an upright one counts. Any other is called flat, and can be tilted, puckered or even three-dimensional. Either may be a saddle. This method missed our own marks against measurements. In r²SCAN+rVV10, dimers' binding on metals had a median error of 47% (0.09 eV; always guessing the measured median gives 34%), too strong in 6 of 14, with the right sign in 10 of 11 changes over 0.1 eV. Lone atoms' binding, nearly all on metals, had a median error of 26% (0.53 eV; always guessing the measured median gives 15%), too strong in 21 of 26, with the right sign in 48 of 62 changes over 0.1 eV. Whether the flat cluster of six is the lower gave the observed wetting in 50 of 59 pairs, and wrongly said 'wets' in 9 and 'does not wet' in 0, while guessing that metals alone are wetted gets 50. No nitride, silica or passivated face was among these. The search can miss a form's lowest cluster, and the slab, its mesh or a sheet's cell can be too small. A search of twice the effort from another seed, on 25 random pairs whose surface mostly stays intact, ended over 0.1 eV lower for 8 of 129 structures and as much higher for 1 (by at most 1.2 eV, or 11% of that one's binding against free atoms). It found 6 forms that the first hadn't, and missed 3. With a denser mesh (and a metal one layer thicker) or a wider sheet, the binding per atom of 12 clusters of four against free atoms moved by at most 0.09 eV (2%). Heaped less flat moved by at most 0.11 eV (10% of its mean size), but for one case whose new search missed the lowest heap, by 2.0 eV."], "members": [{"member": "2 atoms", "note": "Its flat form's atoms differ in height by 1.0 Å, so that form isn't a level layer. Its own record lists doubts.", "r²SCAN+rVV10": 0.28, "PBEsol": 0.23, "rev-vdW-DF2": 0.02, "HSE06+D3(BJ)": 0.25}, {"member": "3 atoms", "note": "A reacted structure lies 0.5 eV lower in r²SCAN+rVV10. Its own record lists doubts.", "r²SCAN+rVV10": -0.12, "PBEsol": -0.12, "rev-vdW-DF2": -0.02}, {"member": "4 atoms", "note": "Its own record lists doubts.", "r²SCAN+rVV10": -0.73, "PBEsol": -0.87, "rev-vdW-DF2": -0.85, "HSE06+D3(BJ)": -0.5}, {"member": "6 atoms", "note": "Its flat form's atoms differ in height by 1.0 Å, so that form isn't a level layer. A reacted structure lies 0.5 eV lower in r²SCAN+rVV10. Its own record lists doubts.", "r²SCAN+rVV10": -1.43, "PBEsol": -1.87, "rev-vdW-DF2": -1.4, "HSE06+D3(BJ)": -0.89}], "agreement": {"margin": 0.05, "all methods": {"on_each_member's_sign": {"agree": 2, "disagree": 0, "too_close_to_tell": 2}, "on_each_pair's_order": {"agree": 5, "disagree": 0, "too_close_to_tell": 1}}, "PBEsol against r²SCAN+rVV10": {"on_each_member's_sign": {"agree": 4, "disagree": 0}, "on_each_pair's_order": {"agree": 6, "disagree": 0}, "mean_difference": -0.158, "mean_absolute_difference_as_percent_of_the_mean_size": 24.6, "mean_absolute_difference_in_changes_between_members_as_percent_of_their_mean_size": 24.6}, "rev-vdW-DF2 against r²SCAN+rVV10": {"on_each_member's_sign": {"agree": 2, "disagree": 0, "too_close_to_tell": 2}, "on_each_pair's_order": {"agree": 5, "disagree": 0, "too_close_to_tell": 1}, "mean_difference": -0.0625, "mean_absolute_difference_as_percent_of_the_mean_size": 19.9, "mean_absolute_difference_in_changes_between_members_as_percent_of_their_mean_size": 21.4}, "HSE06+D3(BJ) against r²SCAN+rVV10": {"on_each_member's_sign": {"agree": 3, "disagree": 0}, "on_each_pair's_order": {"agree": 3, "disagree": 0}, "mean_difference": 0.247, "mean_absolute_difference_as_percent_of_the_mean_size": 32.8, "mean_absolute_difference_in_changes_between_members_as_percent_of_their_mean_size": 33.3}}}, {"quantity": "binding of the last atom, against a lone adatom, in eV", "methods_and_checks": ["Slab DFT in our DFT code, on the lowest flat and heaped clusters that a search with learned potentials and DFT found. Each semilocal method relaxed those, and any hybrid's or VASP's values are single points. A positive binding is a gain. One that breaks or much stretches a bond of the slab counts as reacted, and is used only where no other was found, or where most clusters react. A cluster is heaped if an atom sits on top of others, or stands over 1.2 Å above one and clearly further from the slab, so an upright one counts. Any other is called flat, and can be tilted, puckered or even three-dimensional. Either may be a saddle. This method missed our own marks against measurements. In r²SCAN+rVV10, dimers' binding on metals had a median error of 47% (0.09 eV; always guessing the measured median gives 34%), too strong in 6 of 14, with the right sign in 10 of 11 changes over 0.1 eV. Lone atoms' binding, nearly all on metals, had a median error of 26% (0.53 eV; always guessing the measured median gives 15%), too strong in 21 of 26, with the right sign in 48 of 62 changes over 0.1 eV. Whether the flat cluster of six is the lower gave the observed wetting in 50 of 59 pairs, and wrongly said 'wets' in 9 and 'does not wet' in 0, while guessing that metals alone are wetted gets 50. No nitride, silica or passivated face was among these. The search can miss a form's lowest cluster, and the slab, its mesh or a sheet's cell can be too small. A search of twice the effort from another seed, on 25 random pairs whose surface mostly stays intact, ended over 0.1 eV lower for 8 of 129 structures and as much higher for 1 (by at most 1.2 eV, or 11% of that one's binding against free atoms). It found 6 forms that the first hadn't, and missed 3. With a denser mesh (and a metal one layer thicker) or a wider sheet, the binding per atom of 12 clusters of four against free atoms moved by at most 0.09 eV (2%). Heaped less flat moved by at most 0.11 eV (10% of its mean size), but for one case whose new search missed the lowest heap, by 2.0 eV."], "members": [{"member": "2 atoms", "note": "In r²SCAN+rVV10 the lone adatom has sunk into the surface, while 2 of the 2 atoms of the cluster that the energies use lie over 1.5 Å higher. So its bindings against lone adatoms include the cost of bringing those up, and don't say how atoms bind when they meet on top of the surface. Its flat form's atoms differ in height by 1.0 Å, so that form isn't a level layer. Its own record lists doubts.", "r²SCAN+rVV10": 1.46, "PBEsol": 0.51, "rev-vdW-DF2": 0.92, "HSE06+D3(BJ)": 2.04}, {"member": "3 atoms", "note": "In r²SCAN+rVV10 the lone adatom has sunk into the surface, while 2 of the 3 atoms of the cluster that the energies use lie over 1.5 Å higher. So its bindings against lone adatoms include the cost of bringing those up, and don't say how atoms bind when they meet on top of the surface. A reacted structure lies 0.5 eV lower in r²SCAN+rVV10. Its own record lists doubts.", "r²SCAN+rVV10": 2.16, "PBEsol": 2.2, "rev-vdW-DF2": 2.18}, {"member": "4 atoms", "note": "In r²SCAN+rVV10 the lone adatom has sunk into the surface, while 4 of the 4 atoms of the cluster that the energies use lie over 1.5 Å higher. So its bindings against lone adatoms include the cost of bringing those up, and don't say how atoms bind when they meet on top of the surface. Its own record lists doubts.", "r²SCAN+rVV10": 2.18, "PBEsol": 2.14, "rev-vdW-DF2": 2.29}, {"member": "5 atoms", "note": "In r²SCAN+rVV10 the lone adatom has sunk into the surface, while 5 of the 5 atoms of the cluster that the energies use lie over 1.5 Å higher. So its bindings against lone adatoms include the cost of bringing those up, and don't say how atoms bind when they meet on top of the surface. Its own record lists doubts.", "r²SCAN+rVV10": 2.49, "PBEsol": 1.89, "rev-vdW-DF2": 2.04}, {"member": "6 atoms", "note": "In r²SCAN+rVV10 the lone adatom has sunk into the surface, while 6 of the 6 atoms of the cluster that the energies use lie over 1.5 Å higher. So its bindings against lone adatoms include the cost of bringing those up, and don't say how atoms bind when they meet on top of the surface. Its flat form's atoms differ in height by 1.0 Å, so that form isn't a level layer. A reacted structure lies 0.5 eV lower in r²SCAN+rVV10. Its own record lists doubts.", "r²SCAN+rVV10": 2.19, "PBEsol": 1.88, "rev-vdW-DF2": 1.79}], "agreement": {"margin": 0.05, "all methods": {"on_each_member's_sign": {"agree": 5, "disagree": 0}, "on_each_pair's_order": {"agree": 4, "disagree": 3, "too_close_to_tell": 3}}, "PBEsol against r²SCAN+rVV10": {"on_each_member's_sign": {"agree": 5, "disagree": 0}, "on_each_pair's_order": {"agree": 4, "disagree": 2, "too_close_to_tell": 4}, "mean_difference": -0.372, "mean_absolute_difference_as_percent_of_the_mean_size": 18.5, "mean_absolute_difference_in_changes_between_members_as_percent_of_their_mean_size": 121.5}, "rev-vdW-DF2 against r²SCAN+rVV10": {"on_each_member's_sign": {"agree": 5, "disagree": 0}, "on_each_pair's_order": {"agree": 5, "disagree": 2, "too_close_to_tell": 3}, "mean_difference": -0.252, "mean_absolute_difference_as_percent_of_the_mean_size": 14.5, "mean_absolute_difference_in_changes_between_members_as_percent_of_their_mean_size": 84.7}}}, {"quantity": "energy per atom over the bulk metal, in eV", "methods_and_checks": ["Slab DFT in our DFT code, on the lowest flat and heaped clusters that a search with learned potentials and DFT found. Each semilocal method relaxed those, and any hybrid's or VASP's values are single points. A positive binding is a gain. One that breaks or much stretches a bond of the slab counts as reacted, and is used only where no other was found, or where most clusters react. A cluster is heaped if an atom sits on top of others, or stands over 1.2 Å above one and clearly further from the slab, so an upright one counts. Any other is called flat, and can be tilted, puckered or even three-dimensional. Either may be a saddle. This method missed our own marks against measurements. In r²SCAN+rVV10, dimers' binding on metals had a median error of 47% (0.09 eV; always guessing the measured median gives 34%), too strong in 6 of 14, with the right sign in 10 of 11 changes over 0.1 eV. Lone atoms' binding, nearly all on metals, had a median error of 26% (0.53 eV; always guessing the measured median gives 15%), too strong in 21 of 26, with the right sign in 48 of 62 changes over 0.1 eV. Whether the flat cluster of six is the lower gave the observed wetting in 50 of 59 pairs, and wrongly said 'wets' in 9 and 'does not wet' in 0, while guessing that metals alone are wetted gets 50. No nitride, silica or passivated face was among these. The search can miss a form's lowest cluster, and the slab, its mesh or a sheet's cell can be too small. A search of twice the effort from another seed, on 25 random pairs whose surface mostly stays intact, ended over 0.1 eV lower for 8 of 129 structures and as much higher for 1 (by at most 1.2 eV, or 11% of that one's binding against free atoms). It found 6 forms that the first hadn't, and missed 3. With a denser mesh (and a metal one layer thicker) or a wider sheet, the binding per atom of 12 clusters of four against free atoms moved by at most 0.09 eV (2%). Heaped less flat moved by at most 0.11 eV (10% of its mean size), but for one case whose new search missed the lowest heap, by 2.0 eV."], "members": [{"member": "2 atoms", "note": "Its flat form's atoms differ in height by 1.0 Å, so that form isn't a level layer. Its own record lists doubts.", "r²SCAN+rVV10": 3.28, "PBEsol": 3.53, "rev-vdW-DF2": 3.3}, {"member": "3 atoms", "note": "A reacted structure lies 0.5 eV lower in r²SCAN+rVV10. Its own record lists doubts.", "r²SCAN+rVV10": 2.8, "PBEsol": 2.89, "rev-vdW-DF2": 2.73}, {"member": "4 atoms", "note": "Its own record lists doubts.", "r²SCAN+rVV10": 2.56, "PBEsol": 2.58, "rev-vdW-DF2": 2.42}, {"member": "5 atoms", "note": "Its own record lists doubts.", "r²SCAN+rVV10": 2.35, "PBEsol": 2.44, "rev-vdW-DF2": 2.28}, {"member": "6 atoms", "note": "Its flat form's atoms differ in height by 1.0 Å, so that form isn't a level layer. A reacted structure lies 0.5 eV lower in r²SCAN+rVV10. Its own record lists doubts.", "r²SCAN+rVV10": 2.26, "PBEsol": 2.35, "rev-vdW-DF2": 2.23}], "agreement": {"margin": 0.04, "all methods": {"on_each_member's_sign": {"agree": 5, "disagree": 0}, "on_each_pair's_order": {"agree": 10, "disagree": 0}}, "PBEsol against r²SCAN+rVV10": {"on_each_member's_sign": {"agree": 5, "disagree": 0}, "on_each_pair's_order": {"agree": 10, "disagree": 0}, "mean_difference": 0.108, "mean_absolute_difference_as_percent_of_the_mean_size": 4.1, "mean_absolute_difference_in_changes_between_members_as_percent_of_their_mean_size": 18.5}, "rev-vdW-DF2 against r²SCAN+rVV10": {"on_each_member's_sign": {"agree": 5, "disagree": 0}, "on_each_pair's_order": {"agree": 10, "disagree": 0}, "mean_difference": -0.058, "mean_absolute_difference_as_percent_of_the_mean_size": 2.5, "mean_absolute_difference_in_changes_between_members_as_percent_of_their_mean_size": 14.5}}}]}